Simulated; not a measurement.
{"formula": "Y8NiAl3", "space_group": "P6_3mc", "property": "magnetic ground state among collinear orders", "method": {"name": "r²SCAN", "program": "dft", "known_error": "On metals of V to Ni other than oxides and halides in our tests, it told rightly whether a magnet has a net moment or is an antiferromagnet in 82 of 96, made strong magnets' net moments 14% too large on average, and gave moments to 13 of 22 that have no magnetic order. Its competing phases and elements may have used any of our builds. Put on one zero, their energies agreed within 0.13 meV per atom in nine of ten, but about one magnetic run in fifty ended in another state."}, "values": {"magnetic_order": "none", "kind_of_order_is_decided_in_this_method": true, "net_moment_μB_per_formula_unit": 0.0}, "structure": {"cell": {"a": 10.286, "c": 6.845}, "sites": [["Y", "2a", 0, 0, 0], ["Y", "2b", "1/3", "2/3", 0.1026], ["Y", "6c", 0.1735, 0.8265, 0.7717], ["Y", "6c", 0.4678, 0.5322, 0.4823], ["Ni", "2b", "1/3", "2/3", 0.7118], ["Al", "6c", 0.1638, 0.8362, 0.243]], "relaxed_in": "r²SCAN", "starting_structure": "a guess, made by putting other elements into another crystal's structure, and relaxing or resizing it with learned potentials"}, "ground_state": {"method": "r²SCAN", "program": "dft", "energy_above_hull_meV_per_atom": 0}, "notes_on_the_results": {"notes": ["No lower state came from starting with parallel or opposed spins."]}}